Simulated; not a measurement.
{"formula": "Y3ONTe2", "space_group": "Pnma", "property": "lattice thermal conductivity", "of": {"temperature_K": 300}, "method": {"name": "the phonons' Boltzmann equation with three-phonon, four-phonon and isotope scattering, and wave-like tunnelling between branches, on forces from r²SCAN", "program": "The DFT code, phono3py 4.13 and FourPhonon 1.3, with our own scripts for the force constants", "known_error": "In our test of r²SCAN near 300 K on 44 crystals that are bonded in three dimensions, it lay typically 13% above single crystals' measured values and 50% above polycrystals', and one in ten was off by a factor of 2."}, "notes": ["The crystal is taken as perfectly ordered, and any mixing of its elements on one kind of site, as in a solid solution, would usually lower the conductivity, and greatly if their masses differ widely.", "The conductivity is a mean over directions, for the perfect lattice as it is at 0 K, whether or not that survives to this temperature.", "The force constants were fitted to the forces in 50 randomly displaced supercells, with Born charges found by perturbation theory with r²SCAN.", "The strongest bonds set the cubic forces' share, which says little of a loosely held atom.", "The carriers' medians are weighted by the heat that each mode carries, and that of the free path needn't be the product of the other two. These medians follow whichever modes still carry the heat, so more scattering can raise them.", "The carriers' speed along a direction is only its part that way, and the figures that name no direction are of the mean.", "Branches are counted from the lowest at each wavevector.", "The phonons' mesh has 195 wavevectors, and a listed mode's share of the heat is that of all its equivalent wavevectors together. The modes nearest Γ also stand for the longer waves that the mesh misses, so their shares, and those of the lowest frequencies, depend on the mesh.", "Tunnelling between branches is in the conductivity, and is left out of the shares of the heat and of the medians.", "An element's sites are numbered in the order in which the structure lists them.", "Wavevectors q are in the reciprocal axes of the conventional cell.", "The values leave out spin–orbit coupling.", "The remaining notes are on the crystal's structure and ground state.", "The gap in r²SCAN is typically 20 to 30% too narrow, by our tests."], "values": {"conductivity_W_per_m_K": 2.7, "conductivity_by_axis_W_per_m_K": {"a": 1.4, "b": 4.9, "c": 1.9}, "isotopically_pure_conductivity_W_per_m_K": 2.7, "conductivity_in_100_nm_grains_W_per_m_K": 2.1, "conductivity_by_axis_within_one_100_nm_grain_W_per_m_K": {"a": 0.98, "b": 3.9, "c": 1.3}, "frequency_below_which_heat_is_carried_in_100_nm_grains_cm-1": {"50%": 61, "90%": 180}, "percent_of_heat_by_the_lowest_three_branches_in_100_nm_grains": 33, "lattice_thermal_diffusivity_mm2_per_s": 1.7, "isochoric_heat_capacity_MJ_per_m3_K": 1.56, "heat_carriers": {"median_free_path_nm": 19, "median_speed_km_per_s": 1.9, "median_lifetime_ps": 9.6, "percent_of_heat_capacity_that_carries_half_the_heat": 1.9}, "heat_carriers_along_the_best_direction": {"median_speed_km_per_s": 1.4, "median_lifetime_ps": 7.8, "percent_of_heat_capacity_that_carries_half_the_heat": 3.2}, "heat_carriers_along_the_worst_direction": {"median_speed_km_per_s": 1.6, "median_lifetime_ps": 15, "percent_of_heat_capacity_that_carries_half_the_heat": 0.25}, "frequency_below_which_heat_is_carried_cm-1": {"50%": 49, "90%": 153}, "percent_of_heat_by_frequency_cm-1": {"0 to 50": 52, "50 to 100": 26, "100 to 150": 12, "150 to 200": 4, "200 to 250": 1, "250 to 300": 0, "300 to 350": 0, "350 to 400": 1, "over 400": 4}, "percent_of_heat_by_branch": {"1": 13, "2": 18, "3": 12, "4": 5, "5": 7, "6": 3, "7 to 84": 42}, "modes_that_carry_the_most_heat": [{"branch": 3, "at": "q = (0, 1/13, 0)", "equivalent_wavevectors": 2, "frequency_cm-1": 30, "speed_km_per_s": 4.6, "lifetime_ps": 48, "percent_of_heat": 4.4}, {"branch": 3, "at": "q = (0, 1/13, 1/5)", "equivalent_wavevectors": 4, "frequency_cm-1": 36, "speed_km_per_s": 4.1, "lifetime_ps": 22, "percent_of_heat": 2.7}, {"branch": 2, "at": "q = (1/3, 1/13, 1/5)", "equivalent_wavevectors": 8, "frequency_cm-1": 29, "speed_km_per_s": 2.5, "lifetime_ps": 26, "percent_of_heat": 2.5}, {"branch": 2, "at": "q = (1/3, 1/13, 0)", "equivalent_wavevectors": 4, "frequency_cm-1": 25, "speed_km_per_s": 2.4, "lifetime_ps": 38, "percent_of_heat": 2.0}, {"branch": 2, "at": "q = (0, 0, 1/5)", "equivalent_wavevectors": 2, "frequency_cm-1": 14, "speed_km_per_s": 2.5, "lifetime_ps": 87, "percent_of_heat": 1.9}, {"branch": 5, "at": "q = (1/3, 0, 1/5)", "equivalent_wavevectors": 4, "frequency_cm-1": 42, "speed_km_per_s": 3.6, "lifetime_ps": 15, "percent_of_heat": 1.8}, {"branch": 4, "at": "q = (1/3, 0, 0)", "equivalent_wavevectors": 2, "frequency_cm-1": 35, "speed_km_per_s": 3.9, "lifetime_ps": 18, "percent_of_heat": 1.7}, {"branch": 1, "at": "q = (0, 0, 1/5)", "equivalent_wavevectors": 2, "frequency_cm-1": 13, "speed_km_per_s": 2.4, "lifetime_ps": 77, "percent_of_heat": 1.6}], "heat_capacity_weighted_anharmonic_linewidth_percent_of_frequency": 1.4, "cubic_forces_at_classical_thermal_displacements_percent_of_harmonic": 15, "four_phonon_percent_of_heat_carrying_phonons_scattering": 7, "tunnelling_percent_of_conductivity": 6}, "structure": {"cell": {"a": 13.313, "b": 4.056, "c": 12.116}, "sites": [["Y", "4c", 0.0199, 0.25, 0.1193], ["Y", "4c", 0.1881, 0.25, 0.853], ["Y", "4c", 0.395, 0.25, 0.1164], ["O", "4c", 0.04, 0.25, 0.9336], ["N", "4c", 0.3688, 0.25, 0.2902], ["Te", "4c", 0.2718, 0.25, 0.5724], ["Te", "4c", 0.4328, 0.25, 0.8491]], "relaxed_in": "r²SCAN", "starting_structure": "a guess, made by putting other elements into another crystal's structure, and relaxing or resizing it with learned potentials"}, "ground_state": {"method": "r²SCAN", "program": "dft", "energy_above_hull_meV_per_atom": 0, "magnetic_order": "none"}, "notes_on_the_results": {"notes": ["The conductivity would be 8% higher without four-phonon scattering, and 3% lower in the relaxation-time approximation.", "Our own correction for the longest sound waves, which phono3py's mesh samples poorly, gives 11% of the conductivity.", "The grains' walls are taken to scatter every phonon. The conductivity in grains includes 0.17 W/(m K) of tunnelling, which was calculated again with the walls' scattering added to the modes' widths. The values by axis within one grain include tunnelling.", "Tunnelling isn't calculated again for the mean values without four-phonon scattering and with one isotope of each element, but is held at 0.17 W/(m K).", "By the fitted force constants, the lowest optical mode at Γ is 31 cm⁻¹, moving the atoms mostly along b, with 56% of its kinetic energy on Te (39% on Te2 and 17% on Te1) and 40% on Y (18% on Y3 and 12% on Y2); and the lowest mode of the waves that double the cell, at q = (1/2, 0, 0), is 21 cm⁻¹, moving the atoms mostly along b, with 49% of its kinetic energy on Te (29% on Te2 and 21% on Te1) and 46% on Y (17% on Y3 and 15% on Y2). Under 40 cm⁻¹ the fit can be off by tens of cm⁻¹, and can hide a weak instability. A mode can be low because its atoms are heavy, so these shares needn't show which atom is held most loosely.", "A separate calculation of its harmonic spectrum, by frozen waves, found no imaginary mode at its own wavevectors."]}, "run_times": {"this_property": ["Drawing of randomly displaced supercells: 2 s on 4 vCPUs (Intel Xeon).", "r²SCAN single point, 54 runs: from 16 s (140 atoms, 2 k-points) to 3.4 min (140 atoms, 2×2×2 k-mesh) on 16 vCPUs, summing to 52 min.", "r²SCAN DFPT permittivity and Born charges with their ground state (28 atoms, 40 k-points, 120-point k-mesh for the density and further k-points of its own for the field's response): 8.6 min on 16 vCPUs (Intel Xeon).", "phono3py and FourPhonon, phonon Boltzmann transport with three-phonon scattering and randomly sampled four-phonon processes, after a fit of force constants to given forces (28 atoms, 195 three-phonon q-points): 6.4 min on 16 vCPUs (Intel Xeon).", "Together these used 18 vCPU-hours."]}}